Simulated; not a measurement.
{"material": "Pnma NiSi(011) on Pmc2₁ AlGaN₂(010) [wurtzite (10-10)]", "family": "metals on semiconductors and insulators", "design": {"substrate": "AlGaN2", "film": "NiSi", "fit": 1}, "method": "One abrupt interface between two stoichiometric slabs in vacuum, at 0 K, with the film strained to the substrate. Indices are on the axes of each space group's standard setting. Each crystal was relaxed beforehand in r²SCAN+rVV10 in VASP. The learned potential PET-MAD ranked its faces and endings, and with D3 chose the arrangement, and but for magnetic metals and some other magnets set the film's thinning and inner displacements and each slab's far face, which DFT holds as they are. r²SCAN+rVV10 in our DFT code (PAW, 480 eV, dipole correction) relaxed up to 6 Å on each side of the interface, and the same atoms of each slab alone, for up to three pairs of endings. The values are those of the pair with the highest work of separation less the cost of its two cuts, which is the potential's less what the bare slabs gain in DFT. Band edges are those of the unstrained bulk crystals in HSE06, plus any spin–orbit shift from r²SCAN in VASP, lined up by the atoms' potentials in each slab's middle, and followed to the interface along any field there.", "check_against_measurements": {"summary": "The barriers were compared with published measurements on 249 pairs, whatever face was measured and with a pair's two barriers related by its measured gap, and were 0.45 eV off for electrons and 0.53 for holes (root mean square), with the largest misses on wide gaps. Their differences between two substrates under one metal beat predicting none, though for electrons only narrowly without the gaps of over 5 eV, but those between two metals on one substrate didn't: they were 0.44 eV off against 0.38, though 70% of those measured at 0.2 eV or more had the right sign. The works were compared with those of 62 pairs, mostly from liquid drops on ceramics or glass and then raised by 28% (the median by which the solid metals' calculated surface energies exceed their liquids' measured surface tensions), and were 0.76 J/m² too high on average, most of all on nitrides, SiC and diamond, and their differences were worse than predicting none (1.04 against 0.54 J/m²). The dipole is unchecked. Where two metals' barriers were calculated to differ by 0.65 eV or more, the measured difference was typically a third of that, so a ranking of metals is the calculation's, and may not hold in real contacts. The 25 electron barriers that were calculated at 0.6 eV or less, with 1.5 eV or more for holes, were 0.5 eV too low on average. About a fifth of the library was added after this comparison: most of its magnets, ordered alloys and semimetals, every crystal of over 24 atoms, and those with Pr, Nd or a noble gas. Eleven electron barriers with those metals, seven of them Cr's, were then 0.77 eV off, or 0.43 without Cr on BN, which was 2.2 eV too low. Three more were stopped unfinished.", "properties": {"electron barrier": {"bar": "missed, with an error in a change of substrate of 0.63 eV, against a bar of 0.40 and 1.31 for predicting no change", "least_change_taken_as_resolved": "0.65 eV"}, "hole barrier": {"bar": "missed, with an error in a change of substrate of 0.80 eV, against a bar of 0.40 and 1.71 for predicting no change", "least_change_taken_as_resolved": "0.8 eV"}}, "failed": {"a barrier's change between two metals on one substrate": "an error of 0.44 eV, against a bar of 0.40 and 0.38 for predicting no change", "work of separation": "an error in a change of 1.04 J/m², against a bar of 0.45 and 0.54 for predicting no change"}}, "known_limit": "Against measurements of liquid metals on crystals with a gap, this method's works of separation did worse than predicting no change. They are those of ideal, clean faces, and can be many times the measured ones, above all on diamond, SiC and nitrides.", "warnings": ["Under this face, AlGaN₂'s ordered cell has planes with unlike shares of Ga and Al, where a random alloy's are alike. So its bare levels and the values belong to this ordering and ending, and needn't be the alloy's.", "AlGaN₂ is a small ordered cell, which stands for a crystal whose mixed atoms are usually disordered. Its gap and band edges may differ from a random one's by a few tenths of an eV.", "Nothing tests how far the two crystals would react in time, or whether this interface could be grown. Other faces, endings or oxygen contents can give very different values."], "substrate": {"formula": "AlGaN2", "space_group": "Pmc2_1", "lattice_lengths_A": [3.141, 5.435, 5.088], "face": "(010)", "cells_in_the_ending": 1, "outer_planes_before_relaxing": "GaN, AlN at 0.9 Å, AlN at 2.7 Å", "on_the_relaxed_bare_face": "each element's outermost atom lies at a depth of 0.0 Å for N, 0.2 Å for Ga and 0.8 Å for Al", "hse06_gap_eV": 4.39, "r2scan_rvv10_gap_without_spin_orbit_coupling_eV": 3.55, "spin_orbit_coupling_included": true, "bare_ionisation_energy_eV": 6.84, "bare_electron_affinity_eV": 2.45}, "film": {"formula": "NiSi", "space_group": "Pnma", "lattice_lengths_A": [5.109, 3.329, 5.567], "face": "(011)", "cells_in_the_ending": 1, "outer_planes_before_relaxing": "Si₂, Ni₂ at 0.8 Å, Ni₂ at 1.1 Å, Si₂ at 1.9 Å", "on_the_relaxed_bare_face": "each element's outermost atom lies at a depth of 0.0 Å for Si and 0.8 Å for Ni", "note": "The lattice lengths are the unstrained crystal's, and the bare levels the strained film's.", "bare_work_function_eV": 4.82}, "fit": "1 cell of NiSi(011) on 2 of AlGaN₂(010), with [100] along [001], in 32.0 Å² and 104 atoms; the film is strained by −0.4% and −3.1% in the plane and +1.4% along its normal", "values": {"electron_barrier_eV": 1.73, "hole_barrier_eV": 2.66, "work_of_separation_J_per_m2": 2.99, "shortest_distance_across_A": 1.78, "interface_dipole_eV": 0.64}, "standard_errors": {}, "definitions": {"electron_barrier_eV": "The substrate's conduction edge less the Fermi level.", "hole_barrier_eV": "The Fermi level less the substrate's valence edge.", "work_of_separation_J_per_m2": "The energy to part the interface into two relaxed slabs, with the film still strained.", "shortest_distance_across_A": "The shortest distance between an atom of the substrate and one of the film.", "interface_dipole_eV": "How far joining raises the film's levels against the substrate's, from where a common vacuum level puts them."}, "search": ["the learned potential PET-MAD, with D3's dispersion, relaxed 32 placings, and has a work of separation of 3.13 J/m² for this one", "AlGaN₂ ends, before relaxing and in one cell of its face, in GaN, AlN at 0.9 Å, AlN at 2.7 Å", "NiSi ends, before relaxing and in one cell of its face, in Si₂, Ni₂ at 0.8 Å, Ni₂ at 1.1 Å, Si₂ at 1.9 Å", "AlGaN₂'s indices are on its ordered cell's axes, and its (010) is the (10-10) face of its parent wurtzite"], "other_endings": [], "bonding": "shortest distance across 1.78 Å (Si–N, the film's atom first); contacts within 1.17 times their covalent radii and 0.7 Å of both atoms' shortest: Si–N 6.3 per nm² at 1.78–1.81 Å, Ni–Ga 9.4 per nm² at 2.64–2.81 Å", "structure": {"cell_A": [[0.0, 5.088, 0.0], [-6.283, 0.0, 0.0], [0.0, 0.0, 48.0]], "symbols": "Ga N Al N N Al N Ga Ga N Al N N Al N Ga Ga N Al N N Al N Ga Ga N Al N N Al N Ga Ga N Al N N Al N Ga Ga N Al N N Al N Ga Ga N Al N N Al N Ga Ga N Al N N Al N Ga Si Si Ni Ni Ni Ni Si Si Si Si Ni Ni Ni Ni Si Si Si Si Ni Ni Ni Ni Si Si Si Si Ni Ni Ni Ni Si Si Si Si Ni Ni Ni Ni Si Si", "substrate_atoms": 64, "positions_from_the_learned_potential_A": [[-3.14, 0.17, 6.81], [-3.14, 1.96, 6.6], [-1.57, 2.53, 7.36], [-1.57, 4.42, 7.47], [-1.57, 1.89, 9.2], [-1.57, 0.01, 9.29], [-3.14, 4.5, 10.11], [-3.14, 2.53, 10.13], [-3.14, 0.0, 11.97], [-3.14, 1.96, 12.0], [-1.57, 2.54, 12.87], [-1.57, 4.43, 12.91], [-1.57, 1.89, 14.64], [-1.57, 0.0, 14.68], [-3.14, 4.51, 15.55], [-3.14, 2.55, 15.58], [-3.14, 0.0, 17.41], [-3.14, 1.96, 17.44], [-1.57, 2.54, 18.31], [-1.57, 4.43, 18.35], [-1.57, 1.89, 20.07], [-1.57, 0.0, 20.11], [-3.14, 4.51, 20.98], [-3.14, 2.55, 21.01], [-3.14, 0.01, 22.82], [-3.15, 1.96, 22.87], [-1.58, 2.55, 23.72], [-1.57, 4.44, 23.75], [-1.59, 1.9, 25.49], [-1.58, 0.01, 25.48], [-3.12, 4.45, 26.42], [-3.13, 2.43, 26.58], [-0.0, 0.17, 6.81], [-6.28, 1.96, 6.6], [-4.71, 2.53, 7.36], [-4.71, 4.42, 7.47], [-4.71, 1.89, 9.2], [-4.71, 0.01, 9.29], [-0.0, 4.5, 10.11], [-0.0, 2.53, 10.13], [0.0, 0.0, 11.97], [0.0, 1.96, 12.0], [-4.71, 2.54, 12.87], [-4.71, 4.43, 12.91], [-4.71, 1.89, 14.64], [-4.71, 0.0, 14.68], [0.0, 4.51, 15.55], [0.0, 2.55, 15.58], [0.0, 0.0, 17.41], [0.0, 1.96, 17.44], [-4.71, 2.54, 18.31], [-4.71, 4.43, 18.35], [-4.71, 1.89, 20.07], [-4.71, 0.0, 20.11], [0.0, 4.51, 20.98], [0.0, 2.55, 21.01], [-6.28, 0.01, 22.82], [-6.28, 1.96, 22.88], [-4.71, 2.55, 23.75], [-4.71, 4.44, 23.78], [-4.72, 1.9, 25.55], [-4.7, 0.0, 25.52], [-0.0, 4.54, 26.4], [-0.04, 2.54, 26.53], [-3.42, 3.33, 41.4], [-0.28, 2.49, 41.4], [-1.51, 4.2, 40.65], [-4.65, 1.61, 40.65], [-5.28, 4.1, 40.36], [-2.14, 1.72, 40.36], [-3.39, 0.01, 39.62], [-0.24, 0.72, 39.62], [-1.79, 3.26, 38.64], [-4.93, 2.56, 38.64], [-6.19, 4.24, 37.83], [-3.05, 1.58, 37.83], [-3.62, 4.14, 37.49], [-0.48, 1.67, 37.49], [-1.73, 5.09, 36.68], [-4.88, 0.73, 36.68], [-0.06, 3.27, 35.77], [-3.21, 2.54, 35.78], [-4.46, 4.23, 34.96], [-1.32, 1.59, 34.96], [-1.9, 4.13, 34.61], [-5.04, 1.68, 34.6], [-0.01, 5.08, 33.79], [-3.15, 0.73, 33.79], [-4.63, 3.31, 32.88], [-1.51, 2.57, 32.89], [-2.74, 4.24, 31.98], [-5.91, 1.62, 32.12], [-0.17, 4.14, 31.72], [-3.35, 1.71, 31.76], [-4.6, 0.1, 30.96], [-1.46, 0.78, 30.94], [-3.13, 3.13, 29.92], [-6.23, 2.48, 29.96], [-1.27, 4.23, 29.39], [-4.39, 1.53, 28.93], [-4.99, 4.12, 29.12], [-1.78, 1.66, 28.74], [-3.06, 4.96, 28.11], [-0.03, 0.36, 27.97]], "relaxed_positions_A": [[-3.14, 0.17, 6.81], [-3.14, 1.96, 6.6], [-1.57, 2.53, 7.36], [-1.57, 4.42, 7.47], [-1.57, 1.89, 9.2], [-1.57, 0.01, 9.29], [-3.14, 4.5, 10.11], [-3.14, 2.53, 10.13], [-3.14, 0.0, 11.97], [-3.14, 1.96, 12.0], [-1.57, 2.54, 12.87], [-1.57, 4.43, 12.91], [-1.57, 1.89, 14.64], [-1.57, 0.0, 14.68], [-3.14, 4.51, 15.55], [-3.14, 2.55, 15.58], [-3.14, 0.0, 17.41], [-3.14, 1.96, 17.44], [-1.57, 2.54, 18.31], [-1.57, 4.43, 18.35], [-1.57, 1.89, 20.07], [-1.57, 0.0, 20.11], [-3.14, 4.51, 20.98], [-3.14, 2.55, 21.01], [-3.15, 0.0, 22.83], [-3.16, 1.96, 22.86], [-1.59, 2.54, 23.73], [-1.58, 4.42, 23.75], [-1.62, 1.87, 25.47], [-1.59, -0.01, 25.49], [-3.12, 4.44, 26.45], [-3.15, 2.41, 26.61], [-0.0, 0.17, 6.81], [-6.28, 1.96, 6.6], [-4.71, 2.53, 7.36], [-4.71, 4.42, 7.47], [-4.71, 1.89, 9.2], [-4.71, 0.01, 9.29], [-0.0, 4.5, 10.11], [-0.0, 2.53, 10.13], [0.0, 0.0, 11.97], [0.0, 1.96, 12.0], [-4.71, 2.54, 12.87], [-4.71, 4.43, 12.91], [-4.71, 1.89, 14.64], [-4.71, 0.0, 14.68], [0.0, 4.51, 15.55], [0.0, 2.55, 15.58], [0.0, 0.0, 17.41], [0.0, 1.96, 17.44], [-4.71, 2.54, 18.31], [-4.71, 4.43, 18.35], [-4.71, 1.89, 20.07], [-4.71, 0.0, 20.11], [0.0, 4.51, 20.98], [0.0, 2.55, 21.01], [-6.28, 0.0, 22.84], [-6.29, 1.96, 22.87], [-4.72, 2.53, 23.77], [-4.71, 4.43, 23.78], [-4.73, 1.87, 25.55], [-4.7, -0.02, 25.54], [-0.02, 4.49, 26.38], [-0.08, 2.49, 26.56], [-3.33, 3.4, 41.48], [-0.19, 2.55, 41.48], [-1.42, 4.27, 40.73], [-4.56, 1.68, 40.74], [-5.18, 4.17, 40.44], [-2.04, 1.78, 40.44], [-3.29, 0.07, 39.7], [-0.15, 0.79, 39.7], [-1.69, 3.32, 38.72], [-4.83, 2.62, 38.72], [-6.09, 4.3, 37.91], [-2.95, 1.64, 37.91], [-3.53, 4.21, 37.57], [-0.38, 1.74, 37.57], [-1.64, 5.15, 36.76], [-4.78, 0.8, 36.76], [0.03, 3.34, 35.86], [-3.11, 2.61, 35.86], [-4.36, 4.29, 35.04], [-1.23, 1.66, 35.05], [-1.81, 4.2, 34.69], [-4.95, 1.74, 34.68], [0.08, 5.15, 33.87], [-3.06, 0.79, 33.87], [-4.57, 3.37, 32.93], [-1.46, 2.65, 32.96], [-2.68, 4.29, 32.02], [-5.88, 1.68, 32.16], [-0.11, 4.21, 31.76], [-3.28, 1.77, 31.85], [-4.55, 0.2, 31.0], [-1.42, 0.84, 30.94], [-3.08, 3.13, 29.95], [-6.16, 2.51, 29.97], [-1.24, 4.26, 29.42], [-4.35, 1.58, 28.84], [-4.94, 4.19, 29.18], [-1.72, 1.69, 28.7], [-3.04, 4.96, 28.15], [-0.01, 0.33, 27.94]], "largest_force_eV_per_A": 0.058}, "run_times": ["structure search with the learned potential PET-MAD and D3 (104 atoms): 212 s on 16 vCPUs (Intel Xeon).", "r²SCAN+rVV10 potentials and edges of a bulk crystal in our DFT code (8 atoms): 5 s on 16 vCPUs (AMD EPYC).", "HSE06 band edges of a bulk crystal in our DFT code (8 atoms): 7 s on 16 vCPUs (AMD EPYC).", "r²SCAN+rVV10 relaxation of a slab in our DFT code, 3 runs (40 to 104 atoms): 42 to 355 s each on 16 vCPUs (AMD EPYC).", "r²SCAN+rVV10 single point of a slab in our DFT code, 3 runs (40 to 104 atoms): 26 to 137 s each on 16 vCPUs (AMD EPYC, Intel Xeon)."]}